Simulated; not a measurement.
{"material": "Fm-3m Co(110) on R-3m RbSmO₂(10-14)", "family": "metals on semiconductors and insulators", "design": {"substrate": "RbSmO2", "film": "Co Fm-3m", "fit": 1}, "method": "One abrupt interface between two stoichiometric slabs in vacuum, at 0 K, with the film strained to the substrate. Indices are on the axes of each space group's standard setting. Each crystal was relaxed beforehand in r²SCAN+rVV10 in VASP. The learned potential PET-MAD ranked its faces and endings, and with D3 chose the arrangement, and but for magnetic metals and some other magnets set the film's thinning and inner displacements and each slab's far face, which DFT holds as they are. r²SCAN+rVV10 in our DFT code (PAW, 480 eV, dipole correction) relaxed up to 6 Å on each side of the interface, and the same atoms of each slab alone, for up to three pairs of endings. The values are those of the pair with the highest work of separation less the cost of its two cuts, which is the potential's less what the bare slabs gain in DFT. Band edges are those of the unstrained bulk crystals in HSE06, plus any spin–orbit shift from r²SCAN in VASP, lined up by the atoms' potentials in each slab's middle, and followed to the interface along any field there.", "check_against_measurements": {"summary": "The barriers were compared with published measurements on 249 pairs, whatever face was measured and with a pair's two barriers related by its measured gap, and were 0.45 eV off for electrons and 0.53 for holes (root mean square), with the largest misses on wide gaps. Their differences between two substrates under one metal beat predicting none, though for electrons only narrowly without the gaps of over 5 eV, but those between two metals on one substrate didn't: they were 0.44 eV off against 0.38, though 70% of those measured at 0.2 eV or more had the right sign. The works were compared with those of 62 pairs, mostly from liquid drops on ceramics or glass and then raised by 28% (the median by which the solid metals' calculated surface energies exceed their liquids' measured surface tensions), and were 0.76 J/m² too high on average, most of all on nitrides, SiC and diamond, and their differences were worse than predicting none (1.04 against 0.54 J/m²). The dipole is unchecked. Where two metals' barriers were calculated to differ by 0.65 eV or more, the measured difference was typically a third of that, so a ranking of metals is the calculation's, and may not hold in real contacts. The 25 electron barriers that were calculated at 0.6 eV or less, with 1.5 eV or more for holes, were 0.5 eV too low on average. About a fifth of the library was added after this comparison: most of its magnets, ordered alloys and semimetals, every crystal of over 24 atoms, and those with Pr, Nd or a noble gas. Eleven electron barriers with those metals, seven of them Cr's, were then 0.77 eV off, or 0.43 without Cr on BN, which was 2.2 eV too low. Three more were stopped unfinished.", "properties": {"electron barrier": {"bar": "missed, with an error in a change of substrate of 0.63 eV, against a bar of 0.40 and 1.31 for predicting no change", "least_change_taken_as_resolved": "0.65 eV"}, "hole barrier": {"bar": "missed, with an error in a change of substrate of 0.80 eV, against a bar of 0.40 and 1.71 for predicting no change", "least_change_taken_as_resolved": "0.8 eV"}}, "failed": {"a barrier's change between two metals on one substrate": "an error of 0.44 eV, against a bar of 0.40 and 0.38 for predicting no change", "work of separation": "an error in a change of 1.04 J/m², against a bar of 0.45 and 0.54 for predicting no change"}}, "known_limit": "Against measurements of liquid metals on crystals with a gap, this method's works of separation did worse than predicting no change. They are those of ideal, clean faces, and can be many times the measured ones, above all on diamond, SiC and nitrides. Where our DFT code holds a lanthanide's 4f shell in the core, it uses pslibrary's PAW files with an added f projector. That projector was set by agreement with VASP, so a repeat in VASP isn't wholly independent.", "warnings": ["The 4f electrons of Sm are held in the core, as for a trivalent atom, by pslibrary's PAW files with an added f projector that was set by agreement with VASP.", "Nothing tests how far the two crystals would react in time, or whether this interface could be grown. Other faces, endings or oxygen contents can give very different values."], "substrate": {"formula": "RbSmO2", "space_group": "R-3m", "lattice_lengths_A": [3.572, 3.572, 19.51], "face": "(10-14)", "cells_in_the_ending": 1, "outer_planes_before_relaxing": "RbSmO, O at 0.5 Å, RbSmO at 2.8 Å", "on_the_relaxed_bare_face": "each element's outermost atom lies at a depth of 0.0 Å for Rb, 0.2 Å for O and 0.4 Å for Sm", "hse06_gap_eV": 4.88, "r2scan_rvv10_gap_without_spin_orbit_coupling_eV": 3.89, "spin_orbit_coupling_included": true, "bare_ionisation_energy_eV": 4.71, "bare_electron_affinity_eV": -0.17}, "film": {"formula": "Co", "space_group": "Fm-3m", "lattice_lengths_A": [3.502, 3.502, 3.502], "face": "(110)", "cells_in_the_ending": 1, "outer_planes_before_relaxing": "Co, Co at 1.2 Å, Co at 2.5 Å", "note": "The lattice lengths are the unstrained crystal's, and the bare levels the strained film's.", "bare_work_function_eV": 4.47}, "fit": "3 cells of Co(110) on 1 of RbSmO₂(10-14), with [001] along [1-210], in 27.5 Å² and 58 atoms; the film is strained by +3.7% and +2.0% in the plane and −3.1% along its normal", "values": {"electron_barrier_eV": 1.36, "hole_barrier_eV": 3.53, "work_of_separation_J_per_m2": 1.63, "shortest_distance_across_A": 1.92, "interface_dipole_eV": 3.29}, "standard_errors": {}, "definitions": {"electron_barrier_eV": "The substrate's conduction edge less the Fermi level.", "hole_barrier_eV": "The Fermi level less the substrate's valence edge.", "work_of_separation_J_per_m2": "The energy to part the interface into two relaxed slabs, with the film still strained.", "shortest_distance_across_A": "The shortest distance between an atom of the substrate and one of the film.", "interface_dipole_eV": "How far joining raises the film's levels against the substrate's, from where a common vacuum level puts them."}, "search": ["the learned potential PET-MAD, with D3's dispersion, relaxed 32 placings, and has a work of separation of 1.86 J/m² for this one", "RbSmO₂ ends, before relaxing and in one cell of its face, in RbSmO, O at 0.5 Å, RbSmO at 2.8 Å", "the potential has no spin, and was given Y in place of Sm and Ni in place of Co", "in the search, ferromagnetic Co kept its bulk's structure throughout"], "other_endings": [], "bonding": "shortest distance across 1.92 Å (Co–O, the film's atom first); contacts within 1.17 times their covalent radii and 0.7 Å of both atoms' shortest: Co–O 7.3 per nm² at 1.92–2.07 Å, Co–Rb 14.5 per nm² at 3.13–3.65 Å, Co–Sm 3.6 per nm² at 3.14 Å", "structure": {"cell_A": [[3.572, 0.0, 0.0], [0.0, 7.701, 0.0], [0.0, 0.0, 43.2]], "symbols": "O Rb Sm O O Rb Sm O O Rb Sm O O Rb Sm O O Rb Sm O O Rb Sm O O Rb Sm O Co Co Co Co Co Co Co Co Co Co Co Co Co Co Co Co Co Co Co Co Co Co Co Co Co Co Co Co Co Co", "substrate_atoms": 28, "positions_from_the_learned_potential_A": [[1.78, 0.28, 7.62], [0.01, 5.52, 7.37], [3.57, 1.64, 7.86], [1.79, 3.22, 7.97], [3.57, 1.85, 10.02], [1.79, 7.12, 10.24], [1.78, 3.37, 10.23], [3.57, 4.83, 10.51], [1.79, 3.38, 12.54], [0.0, 1.07, 12.78], [0.0, 4.92, 12.78], [1.79, 6.47, 13.02], [3.57, 5.03, 15.16], [1.79, 2.73, 15.4], [1.79, 6.58, 15.4], [0.0, 0.43, 15.63], [1.79, 6.69, 17.77], [0.0, 4.39, 18.01], [0.0, 0.54, 18.01], [1.79, 2.08, 18.25], [0.0, 0.65, 20.26], [1.79, 5.94, 20.53], [1.79, 2.13, 20.53], [0.0, 3.58, 20.81], [1.79, 2.22, 22.9], [3.57, 7.58, 22.93], [3.57, 3.71, 23.07], [1.79, 5.16, 23.16], [0.0, 3.65, 35.83], [1.79, 2.37, 34.63], [0.0, 3.65, 33.43], [1.79, 2.37, 32.23], [0.0, 3.65, 31.03], [1.79, 2.37, 29.83], [0.0, 3.65, 28.63], [1.79, 2.37, 27.43], [0.0, 3.65, 26.23], [1.79, 2.37, 25.03], [0.0, 6.22, 35.83], [1.79, 4.94, 34.63], [0.0, 6.22, 33.43], [1.79, 4.94, 32.23], [0.0, 6.22, 31.03], [1.79, 4.94, 29.83], [0.0, 6.22, 28.63], [1.79, 4.94, 27.43], [0.0, 6.22, 26.23], [1.79, 4.94, 25.03], [0.0, 1.09, 35.83], [1.79, 7.51, 34.63], [0.0, 1.09, 33.43], [1.79, 7.51, 32.23], [0.0, 1.09, 31.03], [1.79, 7.51, 29.83], [0.0, 1.09, 28.63], [1.79, 7.51, 27.43], [0.0, 1.09, 26.23], [1.79, 7.51, 25.03]], "relaxed_positions_A": [[1.78, 0.28, 7.62], [0.01, 5.52, 7.37], [3.57, 1.64, 7.86], [1.79, 3.22, 7.97], [3.57, 1.85, 10.02], [1.79, 7.12, 10.24], [1.78, 3.37, 10.23], [3.57, 4.83, 10.51], [1.79, 3.38, 12.54], [0.0, 1.07, 12.78], [0.0, 4.92, 12.78], [1.79, 6.47, 13.02], [3.57, 5.03, 15.16], [1.79, 2.73, 15.4], [1.79, 6.58, 15.4], [0.0, 0.43, 15.63], [1.79, 6.69, 17.77], [0.0, 4.39, 18.01], [0.0, 0.54, 18.01], [1.79, 2.08, 18.25], [-0.0, 0.62, 20.33], [1.79, 5.98, 20.56], [1.79, 2.15, 20.6], [-0.0, 3.67, 20.82], [1.79, 2.23, 22.99], [3.57, 7.59, 23.05], [3.57, 3.78, 23.17], [1.79, 5.28, 23.25], [-0.0, 3.68, 36.11], [1.78, 2.39, 34.92], [-0.0, 3.68, 33.72], [1.78, 2.39, 32.52], [-0.0, 3.68, 31.32], [1.78, 2.4, 30.04], [-0.0, 3.69, 28.81], [1.78, 2.44, 27.55], [-0.0, 3.71, 26.31], [1.78, 2.19, 25.07], [-0.0, 6.24, 36.11], [1.78, 4.96, 34.92], [-0.0, 6.24, 33.72], [1.78, 4.96, 32.52], [-0.0, 6.24, 31.32], [1.78, 4.96, 30.05], [-0.0, 6.24, 28.87], [1.78, 4.96, 27.57], [-0.0, 6.21, 26.43], [1.78, 5.19, 25.17], [-0.0, 1.11, 36.11], [1.78, 7.53, 34.92], [-0.0, 1.11, 33.72], [1.78, 7.53, 32.52], [-0.0, 1.11, 31.32], [1.78, 7.52, 30.12], [-0.0, 1.14, 28.86], [1.78, 7.57, 27.79], [-0.0, 1.24, 26.38], [1.78, 7.56, 25.62]], "largest_force_eV_per_A": 0.073}, "run_times": ["structure search with the learned potential PET-MAD and D3 (58 atoms): 121 s on 16 vCPUs (AMD EPYC).", "r²SCAN+rVV10 potentials and edges of a bulk crystal in our DFT code (4 atoms): 6 s on 16 vCPUs (Intel Xeon).", "HSE06 band edges of a bulk crystal in our DFT code (4 atoms): 40 s on 16 vCPUs (AMD EPYC).", "r²SCAN+rVV10 relaxation of a slab in our DFT code, 3 runs (28 to 58 atoms): 70 to 2,056 s each on 16 vCPUs (Intel Xeon).", "r²SCAN+rVV10 single point of a slab in our DFT code, 3 runs (28 to 58 atoms): 18 to 2,829 s each on 16 vCPUs (AMD EPYC, Intel Xeon)."]}